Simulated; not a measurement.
{"formula": "Sr3CaSb2O9", "space_group": "P2_1/c", "property": "orbital make-up of the electronic states", "method": {"name": "r²SCAN, with Löwdin's projections of the states", "program": "our DFT code", "known_error": "In our tests on 61 crystals, our DFT code and VASP agreed within 0.05 eV on a centre and 1 point on a share nine times in ten, but another choice of orbitals often changes a share by 10 to 60% of itself, and typically moves a centre by 0.1 eV, or by 0.3 for an early metal's d and 0.7 for a metal's p."}, "notes": ["Our DFT code projects the states on free atoms' orbitals, made orthogonal by Löwdin's method, and our own script averages over energy, so counts and shares are approximate.", "A shell's centre is the mean energy of the middle 80% of its filled states, over all its element's atoms, and its marks are the means around their 10% and 90% points. Its count includes its share of the bonds, so a formally empty shell has one too.", "What a shell has below the lowest energy that is counted, as in the 2s bands of N, O and F, is left out, so its count can be short.", "Energies are from the valence-band top, and states are counted down to −12 eV, or −17 for Sb 5s. A shell may have gaps between its marks, so its centre is a mean and needn't be a level. Weight in a distant band can pull a mark far out, and the centre too.", "The shares of the highest filled and the lowest empty state are means over any states that are degenerate with them. Those within 0.3 eV can differ, since a flatter band nearby can outweigh that state.", "The rest of the states lies in shells that aren't named, such as most elements' outer s, or in no orbital, as between the atoms. Most metals' empty p shells aren't projected on, so their neighbours' counts and shares take in part of that weight.", "The empty d shells of Sr and Ca are projected on for the shares, and not for the counts.", "The d shells of Sr and Ca are wide enough to take in part of the neighbours' states, so their weight in the filled states can be too high.", "These states are calculated without spin–orbit coupling, which would split Sb 5p.", "The remaining notes are on the crystal's structure and ground state.", "The gap in r²SCAN is typically 20 to 30% too narrow, by our tests."], "values": {"filled_shells": {"Sb 5s": {"electrons_per_atom": 0.7, "centre_eV": -7.51, "lower_mark_eV": -9.2, "upper_mark_eV": -5.5}, "Sb 5p": {"electrons_per_atom": 1.1, "centre_eV": -4.03, "lower_mark_eV": -5.8, "upper_mark_eV": -2.5}, "O 2p": {"electrons_per_atom": 5.2, "centre_eV": -1.64, "lower_mark_eV": -4.4, "upper_mark_eV": -0.3}}, "shares_within_0.3_eV_of_the_valence_band_top_percent": {"O 2p": 95, "Sr 4d": 2, "the rest": 2}, "shares_within_0.3_eV_of_the_conduction_band_bottom_percent": {"O 2p": 31, "Sb 5s": 29, "Sb 5p": 12, "Sr 4d": 1, "the rest": 26}, "shares_of_the_highest_filled_state_percent": {"O 2p": 97, "Sr 4d": 1, "the rest": 2}, "shares_of_the_lowest_empty_state_percent": {"O 2p": 29, "Sb 5s": 28, "Sb 5p": 12, "the rest": 31}}, "structure": {"cell": {"a": 14.216, "b": 5.79, "c": 9.975, "beta": 90.1}, "sites": [["Sr", "4e", 0.0766, 0.0382, 0.333], ["Sr", "4e", 0.2526, 0.5309, 0.5054], ["Sr", "4e", 0.4186, 0.0306, 0.6668], ["Ca", "2a", 0, 0, 0], ["Ca", "2b", 0.5, 0, 0], ["Sb", "4e", 0.1679, 0.5046, 0.1713], ["Sb", "4e", 0.3314, 0.0053, 0.3378], ["O", "4e", 0.0695, 0.1945, 0.601], ["O", "4e", 0.0949, 0.7218, 0.6296], ["O", "4e", 0.1177, 0.0205, 0.8503], ["O", "4e", 0.2241, 0.5157, 0.9771], ["O", "4e", 0.2513, 0.2184, 0.2136], ["O", "4e", 0.2756, 0.7176, 0.2374], ["O", "4e", 0.3813, 0.2252, 0.9266], ["O", "4e", 0.4042, 0.7013, 0.95], ["O", "4e", 0.4291, 0.0158, 0.2023]], "relaxed_in": "r²SCAN", "starting_structure": "a guess, made by putting other elements into another crystal's structure, and relaxing or resizing it with learned potentials"}, "ground_state": {"method": "r²SCAN", "program": "our DFT code", "energy_above_hull_meV_per_atom": 0, "magnetic_order": "none"}, "run_times": {"this_property": ["Our DFT code, r²SCAN single point with density of states, 2 runs (60 atoms, 45 k-points, 240-point k-mesh for the density of states): 4.0 to 5.4 min each on 16 vCPUs (AMD EPYC).", "Of these, the runs added for the analysis of the shells (methods run: r²SCAN) used 64 vCPU-minutes.", "Of these, the runs added for the analysis of the band edges (methods run: r²SCAN) used 86 vCPU-minutes.", "A calculation may also rest on runs that weren't added for it."]}}